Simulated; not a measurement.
{"title": "Ordered monolayers of R–PO(OH)₂ (R = octyl) on bare monoclinic HfO₂(001)", "method": "Plane-wave PAW DFT in VASP 6.6.1, at 0 K with no vibrations. rev-vdW-DF2 relaxed the structures, and r²SCAN+rVV10, optB88-vdW and BEEF-vdW are single points on those. The three vdW-DFs use VASP's recommended PAW datasets at 500 eV, and r²SCAN+rVV10 harder ones at 600 eV. The single points have real-space projectors, a dipole correction and on a metal a finer mesh of k-points than the relaxations. Smearing is Gaussian, of 0.15 eV on a metal and otherwise 0.03, and energies are extrapolated to none. At each density, rigid molecules with extended chains were packed from random starts, the learned potential PET-MAD-S with D3 relaxed and varied the best of those, and DFT relaxed the lowest few. The free molecule is the lowest of up to four conformers, with its chain extended. A second search on the potential began from the lowest arrangements of the heads and their protons that it had found with ethyl tails.", "known_errors": "This kind of calculation missed our marks against measured monolayers, each of which was compared at its measured density, or else at the one with the lowest energy per molecule. For 33 layers the change of work function was off by 0.5 to 0.6 eV (69 to 87%, by the functional), mostly too negative, which is about as poor as guessing one value. Only 8 of those were measured from a clean face, and there rev-vdW-DF2 was off by 0.4 eV (56%). The tilts of 22 were off by 23° (109%), mostly too large. The thicknesses of 13 were off by 18%, and the densities of 18 by 19%, both mostly too small. The energies are unchecked. A second, harder search of 55 random layers found a packing over 0.1 eV lower for 3 of them, by up to 0.3 eV (16%). It moved their changes of work function, which depend strongly on the packing, by about 0.14 eV (12%) on average, and by up to 1.6 eV. Finer k-points moved 16 layers' energies by at most 0.02 eV (0.3% on average). The layer is a perfect crystal with at most three molecules in its cell, on a flat face. So small a cell can space the heads unevenly, which overstates a layer's crowding. A real layer has disordered chains, domains and pinholes, and may rebuild the face, as thiolates do on Cu, Ag and Au by binding adatoms. The search started from the stated form of the head, with acidic protons free to move, so another form may be lower. No barrier to forming the layer, or to its falling apart, was calculated. The energies leave out the entropy that a gas loses on binding, and any solvent, so they don't by themselves say which density forms. ", "face": {"name": "bare monoclinic HfO₂(001)", "made": "The slab was cut from the bulk crystal, with 4 trilayers, of which the lowest is held. Its back is bare and relaxed. It keeps the lattice constants of r²SCAN+rVV10, and was relaxed again in each layer's own cell.", "reference": "In some cells the clean face takes another form, which in rev-vdW-DF2 lowers its energy by 0.26 eV per nm², and changes its work function by +0.32 eV. The energies and changes of work function all count from that form, whose gain per area and vacuum level are from runs in one such cell."}, "molecule": {"formula": "C₈H₁₉O₃P", "smiles": "OP(=O)(O)CCCCCCCC", "R": "octyl"}, "equation": "R–PO(OH)₂ → RPO₃H* + H*", "notation": "* marks what is on the face, and a negative energy is downhill from the clean face and the gas. The H* is on one of the face's anions. A tilt is from the face's normal, and the thickness runs from the clean face's highest atom to each molecule's highest, both other than H, and is averaged over the cell's molecules. The change of work function is that of the vacuum level over the face, against that under the slab. It leaves out band bending.", "layers": [{"molecules_per_nm²": 3.79, "area_per_molecule_Å²": 26.4, "molecules_in_the_cell": 1, "k_points": "3×3", "energy_of_the_equation_per_molecule_eV": {"rev-vdW-DF2": -3.91, "r²SCAN+rVV10": -4.3, "optB88-vdW": -4.34, "BEEF-vdW": -3.01}, "energy_per_area_in_rev-vdW-DF2_eV_per_nm²": -14.8, "change_of_work_function_eV": {"rev-vdW-DF2": -1.84, "r²SCAN+rVV10": -1.85, "optB88-vdW": -1.84, "BEEF-vdW": -1.8}, "tilt_of_each_tail_degrees": [49], "thickness_Å": 8.7, "gauche_bonds_within_the_cell's_tails": 0, "each_molecule's_bonds_to_the_face_Å": ["O–Hf 2.17, O–Hf 2.25, O–Hf 2.44"], "packings_relaxed_with_the_potential": 240, "DFT's_other_packings_above_it_eV_per_molecule": [0.03, 0.04, 0.52]}, {"molecules_per_nm²": 2.53, "area_per_molecule_Å²": 39.6, "molecules_in_the_cell": 2, "k_points": "2×3", "energy_of_the_equation_per_molecule_eV": {"rev-vdW-DF2": -4.16, "r²SCAN+rVV10": -4.65, "optB88-vdW": -4.54, "BEEF-vdW": -3.27}, "energy_per_area_in_rev-vdW-DF2_eV_per_nm²": -10.5, "change_of_work_function_eV": {"rev-vdW-DF2": -2.41, "r²SCAN+rVV10": -2.43, "optB88-vdW": -2.41, "BEEF-vdW": -2.33}, "tilt_of_each_tail_degrees": [65, 59], "thickness_Å": 6.7, "gauche_bonds_within_the_cell's_tails": 0, "each_molecule's_bonds_to_the_face_Å": ["O–Hf 2.13, O–Hf 2.17, O–Hf 2.31, O–Hf 2.35", "O–Hf 2.21, O–Hf 2.23, O–Hf 2.28, O–Hf 2.31"], "packings_relaxed_with_the_potential": 456, "DFT's_other_packings_above_it_eV_per_molecule": [0.05, 0.09, 0.51], "notes_on_the_results": {"doubts": ["Protons moved as it relaxed. In each cell the molecules have given 4 to the face, where by the equation they give 2. The values are of the relaxed structure.", "One of the face's O has moved by 2.8 Å under the layer, and the values include that change of the face."]}}], "between_the_densities": {"molecules_per_nm²_with_the_lowest_energy_per_molecule": {"rev-vdW-DF2": 2.53, "r²SCAN+rVV10": 2.53, "optB88-vdW": 2.53, "BEEF-vdW": 2.53}, "one_density_is_within_0.05_eV_of_the_lowest_in_every_method": true, "energy_of_each_added_molecule_eV": {"from 2.53 to 3.79 per nm²": {"rev-vdW-DF2": -3.4, "r²SCAN+rVV10": -3.6, "optB88-vdW": -4.0, "BEEF-vdW": -2.5}}, "note": "An added molecule's energy is a small difference between two layers, which magnifies their errors several times."}, "structure_of_one_layer": {"molecules_per_nm²": 3.79, "cell_Å": [[5.089, 0.0, 0.0], [0.0, 5.184, 0.0], [0.0, 0.0, 42.0]], "atoms_Å": ["O 4.04 3.69 1.00 held", "O 1.29 1.03 1.26 held", "Hf 2.81 4.95 1.89 held", "Hf 0.11 2.40 2.10 held", "O 1.55 3.67 2.67 held", "O 3.63 1.30 3.00 held", "O 3.94 3.97 3.57", "O 0.87 1.61 4.00", "Hf 2.47 2.81 4.46", "Hf 4.75 0.22 4.83", "O 1.25 4.19 5.28", "O 3.18 1.31 5.75", "O 3.61 3.85 6.16", "O 0.43 0.97 6.69", "Hf 2.08 4.96 7.10", "Hf 4.31 2.38 7.47", "O 0.85 3.55 7.92", "O 2.75 1.31 8.39", "O 3.19 3.96 8.79", "O -0.01 1.61 9.33", "Hf 1.66 2.75 9.73", "Hf 3.94 0.18 10.16", "O 0.50 4.21 10.58", "O 2.13 1.01 10.87", "O 3.06 3.43 11.35", "P 3.82 2.60 12.46", "O 4.41 1.28 11.96", "O 4.97 3.54 12.99", "C 2.77 2.38 13.90", "C 2.45 3.71 14.60", "C 1.47 3.55 15.76", "C 0.96 4.89 16.28", "C 0.00 4.78 17.46", "C -0.52 6.13 17.95", "C -1.49 6.01 19.13", "C -2.00 7.37 19.62", "H 5.43 3.93 12.15", "H 3.31 1.68 14.58", "H 1.85 1.86 13.56", "H 2.02 4.41 13.86", "H 3.38 4.17 14.96", "H 1.95 2.98 16.58", "H 0.61 2.94 15.43", "H 0.46 5.42 15.44", "H 1.82 5.53 16.56", "H -0.85 4.13 17.18", "H 0.51 4.26 18.30", "H 0.33 6.77 18.24", "H -1.03 6.65 17.11", "H -0.99 5.48 19.96", "H -2.35 5.37 18.84", "H -2.71 7.26 20.45", "H -2.51 7.91 18.81", "H -1.17 8.00 19.96", "H 1.43 0.27 10.86"]}, "run_times": ["rev-vdW-DF2 relaxation of a molecule in VASP, with the learned potential PET-MAD-S choosing the steps, 4 runs (31 atoms): 406 to 775 s each on 32 vCPUs (AMD EPYC).", "single points of a molecule in VASP, in rev-vdW-DF2, optB88-vdW, BEEF-vdW (31 atoms): 419 s on 32 vCPUs (AMD EPYC).", "single points of a molecule in VASP, in r²SCAN+rVV10 (31 atoms): 472 s on 32 vCPUs (AMD EPYC).", "search over packings with the learned potential PET-MAD-S and D3, 11 runs (37 to 55 atoms): 171 to 410 s each on 16 vCPUs (AMD EPYC, Intel Xeon).", "rev-vdW-DF2 relaxation in VASP, with the learned potential PET-MAD-S choosing the steps, 10 runs (55 to 134 atoms): 216 to 2,496 s each on 32 vCPUs (AMD EPYC, Intel Xeon).", "rev-vdW-DF2 relaxation in VASP, with the learned potential PET-MAD-S choosing the steps, 2 runs (24 atoms): 194 to 468 s each on 16 vCPUs (AMD EPYC, Intel Xeon).", "single points in VASP, in rev-vdW-DF2, optB88-vdW, BEEF-vdW, 3 runs (55 to 134 atoms): 258 to 1,331 s each on 32 vCPUs (AMD EPYC).", "single points in VASP, in r²SCAN+rVV10, 4 runs (24 to 134 atoms): 206 to 2,425 s each on 32 vCPUs (AMD EPYC, Intel Xeon).", "single points in VASP, in rev-vdW-DF2, with spin, 2 runs (55 to 134 atoms): 183 to 1,308 s each on 32 vCPUs (AMD EPYC).", "single points in VASP, in rev-vdW-DF2, optB88-vdW, BEEF-vdW (24 atoms): 453 s on 16 vCPUs (AMD EPYC).", "search over packings with the learned potential PET-MAD-S and D3, 11 runs (98 to 134 atoms): 724 to 2,197 s each on 32 vCPUs (AMD EPYC, Intel Xeon)."]}